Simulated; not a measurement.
{"series": "Thermal ALD on Pt(111) from Pt(CH3)2(CO)2", "what_changes": "the co-reactant", "about": "These values are gathered from the members' own records, and the series may have further members that aren't given here. A pair of members is compared in the methods that have both. The methods disagree on it if two put it in opposite orders, each by more than any stated margin, and it's otherwise too close to tell if one is within that margin. Signs are counted likewise. A percentage is null where the mean size is within the margin. Agreement between methods doesn't show that they're right.", "quantities": [{"quantity": "the lowest temperature at which the film grows, limited or not, in K", "methods_and_checks": ["Our own mean-field simulations of thermal ALD on one face of the film, every 25 °C from 50 to 650 °C, with rate constants from plane-wave DFT: rev-vdW-DF2's structures and vibrations, and each functional's single points. Doses are 10 Pa of the precursor for 2 s and 100 Pa of each co-reactant for 10 s. optB88-vdW is close kin to rev-vdW-DF2, and RPBE has no dispersion, which can give a molecule a false barrier to landing. The model has only the film's own surface and buries free carbon only where a quantity says so, so it can miss the decomposition that ends a real window. It assumes that by-products never return, so that an uphill cycle can run, that a dose of Si or B limits itself, and that just one layer of a compound film can react in a cycle, and mixes freely. It also assumes that H and a co-reactant's own species don't crowd the precursor's, though in DFT's layers they do. Many windows rest on that, so a note gives rev-vdW-DF2's value with shared crowding where it differs. Each cycle has its own list of steps, whose choice can change a carbon-bearing precursor's growth hundreds of times, and decide whether there is any. A full layer can jam, since a step's products need their whole size in it, which can give a false lack of growth. Growth can be very sensitive to those sizes: making one residue 7% smaller cut one cycle's a hundredfold, and giving fragments that differ only in H their own sizes, in place of one, moved some onsets by over 200 K, in several functionals alike. Growth counts as the film's where it's near its composition, the precursor doesn't go on depositing with its residues, and no one foreign solid stays favoured, with over one atom a nm² of its foreign elements on the face, through all the doses (in unlimited growth, the precursor's) of the last cycle, or of most of the last ones where they swing. One usually is after some dose, so a real film may be impure. Growth doesn't count as self-limited where a longer dose of the precursor, or of a co-reactant with Al or Zn, was found to raise the deposit steeply, to several layers. All four functionals put every checked deposition from a halide, a carbonyl or RuO4 too far uphill, by about half of its enthalpy's mean size, so a lack of growth, or etching, may be false even where they agree. This model missed our pass mark against published processes (70% of each outcome right, and temperatures within 50 K, better than guessing their median and 75% in order). So did an earlier version, whose cases guided its changes. It ran at its own doses, on flat faces, and is fitted to no case, but wasn't built blind to any. Growth counted, self-limited or not, at any temperature that the paper tried, unless one foreign solid stayed favoured. The figures are rev-vdW-DF2's. Its new cases are too few for a pass. Of 6 processes that grew the metal, it grew it in 3, but all of those are just old cases with one more dose. In 6 that grew an oxide or a nitride, it grew no metal, but nothing else either. For 7 precursors, its temperatures of decomposition were a mean 219 K from the published ones (42% of the absolute temperature; +162 K with its sign), or 120 K (23%; +40 K) if their carbon can become graphite, against 85 K for guessing their median. Many of the published ones are only upper bounds, and one is disputed. On the old cases, which are no test of the changes, it grew the metal in 19 of the 24 that did (RPBE in 4, and rev-vdW-DF2 in 2 if every adsorbate crowds every other), and wrongly in 3 of the 11 that didn't. It was off by 78 K (16%; +58 K) in 18 lowest reported temperatures of growth, against 47 K for guessing, and by 267 K (50%; +255 K) in 8 of decomposition, or 126 K (24%; +37 K) with graphite, against 86 K. Temperatures outside 50 to 650 °C count as those ends, and without graphite 9 of the 15 precursors didn't decompose below 650 °C. Most of the processes that grew the metal burn the ligands of Ru, Rh or Ir, and none confirms the model's growth from a chloride, or of a silicide or an aluminide. The model also missed our pass mark on published processes for Co, Cu, Ni, Pt, W and four nitrides, with no silicide or aluminide among them. They were listed beforehand, but the model was then changed after runs on closely related cycles, and a few weren't calculated. In rev-vdW-DF2 it grew the metal in 13 of 15 that did (7 if every adsorbate crowds every other, and 4 in RPBE), though two of those were only a Cu precursor's own decomposition. The count stayed at 13 until more of nitrogen's steps were added, which made it 14, but that came after these results had been seen, so the gain is no test. It grew the metal in just 2 of 12 more that had been set aside as poorer tests. It grew a conducting nitride in 2 of 10 that did, and only from 450 °C. Of 28 that gave an oxide, another nitride or nothing, it wrongly grew the conductor in 11 (4 with that crowding), and nothing in 14. With O₂ or O₃ as the only co-reactant, all 12 processes of Co, Cu, Ni and W really gave oxides, but it gave the metal in 7. It was off by a mean 122 K (23% of the absolute temperature; +89 K with its sign) in 11 lowest reported temperatures of growth, most of all on the nitrides, against 79 K for guessing their median. In 11 temperatures of decomposition, many only bounds and none on Cu or Ni, it was off by 264 K (51%; +264 K), or 135 K (26%; +84 K) with graphite, against 66 K. Those figures count as 650 °C the 2 that didn't grow below that, and the 7 that didn't decompose (1 with graphite)."], "members": [{"member": "(CH3)2NNH2", "note": "None up to 923 K in rev-vdW-DF2, r²SCAN+rVV10, optB88-vdW and RPBE. The cycles already deposit from 398 K in rev-vdW-DF2 (solid C), 398 K in r²SCAN+rVV10 (solid C), 423 K in optB88-vdW (solid C) and 373 K in RPBE (solid C), and only the favouring of that solid keeps this from counting. How much of it would form wasn't calculated. The precursor's carbon has no sink in the model's main runs, so any that stays shuts the face, and limits the growth by assumption. A lack of deposition by the precursor alone, or a window's upper end, is therefore no sign that it's stable. In the other limit, if its carbon can also become graphite with no barrier, which may be too easy, the precursor alone first goes on depositing at 125 °C in rev-vdW-DF2. Only bare C atoms and chains become graphite, so any other fragments can jam the face, and delay that by over 100 K. "}, {"member": "(CH3)3CNH2", "note": "None up to 923 K in rev-vdW-DF2, r²SCAN+rVV10, optB88-vdW and RPBE. The cycles already deposit from 398 K in rev-vdW-DF2 (solid C), 398 K in r²SCAN+rVV10 (solid C), 398 K in optB88-vdW (solid C) and 373 K in RPBE (solid C), and only the favouring of that solid keeps this from counting. How much of it would form wasn't calculated. The precursor's carbon has no sink in the model's main runs, so any that stays shuts the face, and limits the growth by assumption. A lack of deposition by the precursor alone, or a window's upper end, is therefore no sign that it's stable. In the other limit, if its carbon can also become graphite with no barrier, which may be too easy, the precursor alone first goes on depositing at 125 °C in rev-vdW-DF2. Only bare C atoms and chains become graphite, so any other fragments can jam the face, and delay that by over 100 K."}, {"member": "CH3CH(CH3)OH", "note": "None up to 923 K in rev-vdW-DF2, r²SCAN+rVV10, optB88-vdW and RPBE. The cycles already deposit from 398 K in rev-vdW-DF2 (solid C), 398 K in r²SCAN+rVV10 (solid C), 398 K in optB88-vdW (solid C) and 373 K in RPBE (solid C), and only the favouring of that solid keeps this from counting. How much of it would form wasn't calculated. The precursor's carbon has no sink in the model's main runs, so any that stays shuts the face, and limits the growth by assumption. A lack of deposition by the precursor alone, or a window's upper end, is therefore no sign that it's stable. In the other limit, if its carbon can also become graphite with no barrier, which may be too easy, the precursor alone first goes on depositing at 125 °C in rev-vdW-DF2. Only bare C atoms and chains become graphite, so any other fragments can jam the face, and delay that by over 100 K."}, {"member": "CH3CH2I and then H2", "note": "None up to 923 K in rev-vdW-DF2, optB88-vdW and RPBE. Perhaps lower in r²SCAN+rVV10. The cycles already deposit from 323 K in rev-vdW-DF2 (solid C), 323 K in optB88-vdW (solid C) and 323 K in RPBE (solid C), and only the favouring of that solid keeps this from counting. How much of it would form wasn't calculated. The precursor's carbon has no sink in the model's main runs, so any that stays shuts the face, and limits the growth by assumption. A lack of deposition by the precursor alone, or a window's upper end, is therefore no sign that it's stable. In the other limit, if its carbon can also become graphite with no barrier, which may be too easy, the precursor alone first goes on depositing at 125 °C in rev-vdW-DF2. Only bare C atoms and chains become graphite, so any other fragments can jam the face, and delay that by over 100 K. Growth counts as self-limited at 125 °C in optB88-vdW, but may not be saturated, since at up to 100 K less the deposit rises steeply with a longer dose.", "r²SCAN+rVV10": 323.0}, {"member": "CH3CH2OH", "note": "None up to 923 K in rev-vdW-DF2, r²SCAN+rVV10, optB88-vdW and RPBE. The cycles already deposit from 398 K in rev-vdW-DF2 (solid C), 398 K in r²SCAN+rVV10 (solid C), 398 K in optB88-vdW (solid C) and 373 K in RPBE (solid C), and only the favouring of that solid keeps this from counting. How much of it would form wasn't calculated. The precursor's carbon has no sink in the model's main runs, so any that stays shuts the face, and limits the growth by assumption. A lack of deposition by the precursor alone, or a window's upper end, is therefore no sign that it's stable. In the other limit, if its carbon can also become graphite with no barrier, which may be too easy, the precursor alone first goes on depositing at 125 °C in rev-vdW-DF2. Only bare C atoms and chains become graphite, so any other fragments can jam the face, and delay that by over 100 K."}, {"member": "CH3OH", "note": "None up to 923 K in rev-vdW-DF2, r²SCAN+rVV10, optB88-vdW and RPBE. The cycles already deposit from 398 K in rev-vdW-DF2 (solid C), 398 K in r²SCAN+rVV10 (solid C), 398 K in optB88-vdW (solid C) and 373 K in RPBE (solid C), and only the favouring of that solid keeps this from counting. How much of it would form wasn't calculated. The precursor's carbon has no sink in the model's main runs, so any that stays shuts the face, and limits the growth by assumption. A lack of deposition by the precursor alone, or a window's upper end, is therefore no sign that it's stable. In the other limit, if its carbon can also become graphite with no barrier, which may be too easy, the precursor alone first goes on depositing at 125 °C in rev-vdW-DF2. Only bare C atoms and chains become graphite, so any other fragments can jam the face, and delay that by over 100 K."}, {"member": "H2", "note": "None up to 923 K in rev-vdW-DF2, optB88-vdW and RPBE. Perhaps lower in r²SCAN+rVV10. The cycles already deposit from 323 K in rev-vdW-DF2 (solid C), 323 K in optB88-vdW (solid C) and 323 K in RPBE (solid C), and only the favouring of that solid keeps this from counting. How much of it would form wasn't calculated. The precursor's carbon has no sink in the model's main runs, so any that stays shuts the face, and limits the growth by assumption. A lack of deposition by the precursor alone, or a window's upper end, is therefore no sign that it's stable. In the other limit, if its carbon can also become graphite with no barrier, which may be too easy, the precursor alone first goes on depositing at 125 °C in rev-vdW-DF2. Only bare C atoms and chains become graphite, so any other fragments can jam the face, and delay that by over 100 K. Growth counts as self-limited at 125 °C in optB88-vdW, but may not be saturated, since at up to 100 K less the deposit rises steeply with a longer dose.", "r²SCAN+rVV10": 323.0}, {"member": "H2O", "note": "None up to 923 K in rev-vdW-DF2, r²SCAN+rVV10, optB88-vdW and RPBE. The cycles already deposit from 398 K in rev-vdW-DF2 (solid C), 398 K in r²SCAN+rVV10 (solid C), 398 K in optB88-vdW (solid C) and 373 K in RPBE (solid C), and only the favouring of that solid keeps this from counting. How much of it would form wasn't calculated. The precursor's carbon has no sink in the model's main runs, so any that stays shuts the face, and limits the growth by assumption. A lack of deposition by the precursor alone, or a window's upper end, is therefore no sign that it's stable. In the other limit, if its carbon can also become graphite with no barrier, which may be too easy, the precursor alone first goes on depositing at 125 °C in rev-vdW-DF2. Only bare C atoms and chains become graphite, so any other fragments can jam the face, and delay that by over 100 K."}, {"member": "H2O2", "note": "None up to 923 K in optB88-vdW and RPBE. With shared crowding, none. The cycles already deposit from 323 K in rev-vdW-DF2 (solid C), 373 K in r²SCAN+rVV10 (solid C), 323 K in optB88-vdW (solid C) and 373 K in RPBE (solid C), and only the favouring of that solid keeps this from counting. How much of it would form wasn't calculated. At 150 °C rev-vdW-DF2 favours solid C after Pt(CH3)2(CO)2, by 1.47 eV an atom; and PtO2 after H2O2, by 0.44 eV an atom. The model keeps such atoms on top, for another dose to remove, so a real film may be less pure, or that solid. The precursor's carbon has no sink in the model's main runs, so any that stays shuts the face, and limits the growth by assumption. A lack of deposition by the precursor alone, or a window's upper end, is therefore no sign that it's stable. In the other limit, if its carbon can also become graphite with no barrier, which may be too easy, the precursor alone first goes on depositing at 125 °C in rev-vdW-DF2. Only bare C atoms and chains become graphite, so any other fragments can jam the face, and delay that by over 100 K. PtO2 leaves as fast as its vapour pressure in the model allows at 425 to 525 °C in rev-vdW-DF2; 625 to 650 °C in r²SCAN+rVV10; 450 to 600 °C in optB88-vdW. That rate is an upper bound, and the pressure can be several powers of ten off, so any etching, onset or end of growth there is unsure. Growth counts as self-limited at 175 to 200 °C in RPBE, though it's unlimited at a lower temperature. Only thresholds tell the two apart, so it may still rise in step with the dose.", "rev-vdW-DF2": 423.0, "r²SCAN+rVV10": 423.0}, {"member": "HCHO", "note": "None up to 923 K in rev-vdW-DF2, r²SCAN+rVV10, optB88-vdW and RPBE. The cycles already deposit from 398 K in rev-vdW-DF2 (solid C), 323 K in r²SCAN+rVV10 (solid C), 423 K in optB88-vdW (solid C) and 373 K in RPBE (solid C), and only the favouring of that solid keeps this from counting. How much of it would form wasn't calculated. The precursor's carbon has no sink in the model's main runs, so any that stays shuts the face, and limits the growth by assumption. A lack of deposition by the precursor alone, or a window's upper end, is therefore no sign that it's stable. In the other limit, if its carbon can also become graphite with no barrier, which may be too easy, the precursor alone first goes on depositing at 125 °C in rev-vdW-DF2. Only bare C atoms and chains become graphite, so any other fragments can jam the face, and delay that by over 100 K."}, {"member": "HCOOH", "note": "None up to 923 K in rev-vdW-DF2, r²SCAN+rVV10, optB88-vdW and RPBE. The cycles already deposit from 398 K in rev-vdW-DF2 (solid C), 398 K in r²SCAN+rVV10 (solid C), 398 K in optB88-vdW (solid C) and 373 K in RPBE (solid C), and only the favouring of that solid keeps this from counting. How much of it would form wasn't calculated. The precursor's carbon has no sink in the model's main runs, so any that stays shuts the face, and limits the growth by assumption. A lack of deposition by the precursor alone, or a window's upper end, is therefore no sign that it's stable. In the other limit, if its carbon can also become graphite with no barrier, which may be too easy, the precursor alone first goes on depositing at 125 °C in rev-vdW-DF2. Only bare C atoms and chains become graphite, so any other fragments can jam the face, and delay that by over 100 K."}, {"member": "HI and then H2", "note": "None up to 923 K in rev-vdW-DF2, optB88-vdW and RPBE. Perhaps lower in r²SCAN+rVV10. With shared crowding, 323 K. The cycles already deposit from 323 K in rev-vdW-DF2 (solid C), 323 K in optB88-vdW (solid C) and 323 K in RPBE (solid C), and only the favouring of that solid keeps this from counting. How much of it would form wasn't calculated. The precursor's carbon has no sink in the model's main runs, so any that stays shuts the face, and limits the growth by assumption. A lack of deposition by the precursor alone, or a window's upper end, is therefore no sign that it's stable. In the other limit, if its carbon can also become graphite with no barrier, which may be too easy, the precursor alone first goes on depositing at 125 °C in rev-vdW-DF2. Only bare C atoms and chains become graphite, so any other fragments can jam the face, and delay that by over 100 K. Growth counts as self-limited at 125 °C in optB88-vdW, but may not be saturated, since at up to 100 K less the deposit rises steeply with a longer dose.", "r²SCAN+rVV10": 323.0}, {"member": "N2H4", "note": "None up to 923 K in rev-vdW-DF2, r²SCAN+rVV10, optB88-vdW and RPBE. The cycles already deposit from 323 K in rev-vdW-DF2 (solid C), 323 K in r²SCAN+rVV10 (solid C), 323 K in optB88-vdW (solid C) and 373 K in RPBE (solid C), and only the favouring of that solid keeps this from counting. How much of it would form wasn't calculated. The precursor's carbon has no sink in the model's main runs, so any that stays shuts the face, and limits the growth by assumption. A lack of deposition by the precursor alone, or a window's upper end, is therefore no sign that it's stable. In the other limit, if its carbon can also become graphite with no barrier, which may be too easy, the precursor alone first goes on depositing at 125 °C in rev-vdW-DF2. Only bare C atoms and chains become graphite, so any other fragments can jam the face, and delay that by over 100 K."}, {"member": "N2O", "note": "None up to 923 K in rev-vdW-DF2, r²SCAN+rVV10, optB88-vdW and RPBE. The cycles already deposit from 398 K in rev-vdW-DF2 (solid C), 373 K in r²SCAN+rVV10 (solid C), 398 K in optB88-vdW (solid C) and 373 K in RPBE (solid C), and only the favouring of that solid keeps this from counting. How much of it would form wasn't calculated. The precursor's carbon has no sink in the model's main runs, so any that stays shuts the face, and limits the growth by assumption. A lack of deposition by the precursor alone, or a window's upper end, is therefore no sign that it's stable. In the other limit, if its carbon can also become graphite with no barrier, which may be too easy, the precursor alone first goes on depositing at 125 °C in rev-vdW-DF2. Only bare C atoms and chains become graphite, so any other fragments can jam the face, and delay that by over 100 K."}, {"member": "NH3", "note": "None up to 923 K in rev-vdW-DF2, r²SCAN+rVV10, optB88-vdW and RPBE. The cycles already deposit from 398 K in rev-vdW-DF2 (solid C), 398 K in r²SCAN+rVV10 (solid C), 398 K in optB88-vdW (solid C) and 373 K in RPBE (solid C), and only the favouring of that solid keeps this from counting. How much of it would form wasn't calculated. The precursor's carbon has no sink in the model's main runs, so any that stays shuts the face, and limits the growth by assumption. A lack of deposition by the precursor alone, or a window's upper end, is therefore no sign that it's stable. In the other limit, if its carbon can also become graphite with no barrier, which may be too easy, the precursor alone first goes on depositing at 125 °C in rev-vdW-DF2. Only bare C atoms and chains become graphite, so any other fragments can jam the face, and delay that by over 100 K."}, {"member": "NH3 and then H2", "note": "None up to 923 K in rev-vdW-DF2, optB88-vdW and RPBE. Perhaps lower in r²SCAN+rVV10. The cycles already deposit from 323 K in rev-vdW-DF2 (solid C), 323 K in optB88-vdW (solid C) and 323 K in RPBE (solid C), and only the favouring of that solid keeps this from counting. How much of it would form wasn't calculated. The precursor's carbon has no sink in the model's main runs, so any that stays shuts the face, and limits the growth by assumption. A lack of deposition by the precursor alone, or a window's upper end, is therefore no sign that it's stable. In the other limit, if its carbon can also become graphite with no barrier, which may be too easy, the precursor alone first goes on depositing at 125 °C in rev-vdW-DF2. Only bare C atoms and chains become graphite, so any other fragments can jam the face, and delay that by over 100 K. Growth counts as self-limited at 125 °C in optB88-vdW, but may not be saturated, since at up to 100 K less the deposit rises steeply with a longer dose.", "r²SCAN+rVV10": 323.0}, {"member": "O2", "note": "None up to 923 K in rev-vdW-DF2, r²SCAN+rVV10, optB88-vdW and RPBE. The cycles already deposit from 398 K in rev-vdW-DF2 (solid C), 423 K in r²SCAN+rVV10 (solid C), 398 K in optB88-vdW (solid C) and 373 K in RPBE (solid C), and only the favouring of that solid keeps this from counting. How much of it would form wasn't calculated. The precursor's carbon has no sink in the model's main runs, so any that stays shuts the face, and limits the growth by assumption. A lack of deposition by the precursor alone, or a window's upper end, is therefore no sign that it's stable. In the other limit, if its carbon can also become graphite with no barrier, which may be too easy, the precursor alone first goes on depositing at 125 °C in rev-vdW-DF2. Only bare C atoms and chains become graphite, so any other fragments can jam the face, and delay that by over 100 K. PtO2 leaves as fast as its vapour pressure in the model allows at 450 to 500 °C in optB88-vdW. That rate is an upper bound, and the pressure can be several powers of ten off, so any etching, onset or end of growth there is unsure. Growth counts as self-limited at 175 to 200 °C in RPBE, though it's unlimited at a lower temperature. Only thresholds tell the two apart, so it may still rise in step with the dose."}, {"member": "O2 and then CH3OH", "note": "None up to 923 K in rev-vdW-DF2, r²SCAN+rVV10, optB88-vdW and RPBE. The cycles already deposit from 398 K in rev-vdW-DF2 (solid C), 398 K in r²SCAN+rVV10 (solid C), 398 K in optB88-vdW (solid C) and 373 K in RPBE (solid C), and only the favouring of that solid keeps this from counting. How much of it would form wasn't calculated. The precursor's carbon has no sink in the model's main runs, so any that stays shuts the face, and limits the growth by assumption. A lack of deposition by the precursor alone, or a window's upper end, is therefore no sign that it's stable. In the other limit, if its carbon can also become graphite with no barrier, which may be too easy, the precursor alone first goes on depositing at 125 °C in rev-vdW-DF2. Only bare C atoms and chains become graphite, so any other fragments can jam the face, and delay that by over 100 K. PtO2 leaves as fast as its vapour pressure in the model allows at 450 to 500 °C in optB88-vdW. That rate is an upper bound, and the pressure can be several powers of ten off, so any etching, onset or end of growth there is unsure. Growth counts as self-limited at 175 to 200 °C in RPBE, though it's unlimited at a lower temperature. Only thresholds tell the two apart, so it may still rise in step with the dose."}, {"member": "O2 and then H2", "note": "None up to 923 K in rev-vdW-DF2, optB88-vdW and RPBE. Perhaps lower in r²SCAN+rVV10. The cycles already deposit from 323 K in rev-vdW-DF2 (solid C), 323 K in optB88-vdW (solid C) and 323 K in RPBE (solid C), and only the favouring of that solid keeps this from counting. How much of it would form wasn't calculated. The precursor's carbon has no sink in the model's main runs, so any that stays shuts the face, and limits the growth by assumption. A lack of deposition by the precursor alone, or a window's upper end, is therefore no sign that it's stable. In the other limit, if its carbon can also become graphite with no barrier, which may be too easy, the precursor alone first goes on depositing at 125 °C in rev-vdW-DF2. Only bare C atoms and chains become graphite, so any other fragments can jam the face, and delay that by over 100 K. PtO2 leaves as fast as its vapour pressure in the model allows at 450 to 500 °C in optB88-vdW. That rate is an upper bound, and the pressure can be several powers of ten off, so any etching, onset or end of growth there is unsure. Growth counts as self-limited at 125 °C in optB88-vdW, but may not be saturated, since at up to 100 K less the deposit rises steeply with a longer dose.", "r²SCAN+rVV10": 323.0}, {"member": "O2 and then NH3", "note": "None up to 923 K in rev-vdW-DF2, r²SCAN+rVV10, optB88-vdW and RPBE. The cycles already deposit from 373 K in rev-vdW-DF2 (solid C), 398 K in r²SCAN+rVV10 (solid C), 398 K in optB88-vdW (solid C) and 373 K in RPBE (solid C), and only the favouring of that solid keeps this from counting. How much of it would form wasn't calculated. The precursor's carbon has no sink in the model's main runs, so any that stays shuts the face, and limits the growth by assumption. A lack of deposition by the precursor alone, or a window's upper end, is therefore no sign that it's stable. In the other limit, if its carbon can also become graphite with no barrier, which may be too easy, the precursor alone first goes on depositing at 125 °C in rev-vdW-DF2. Only bare C atoms and chains become graphite, so any other fragments can jam the face, and delay that by over 100 K. PtO2 leaves as fast as its vapour pressure in the model allows at 450 to 500 °C in optB88-vdW. That rate is an upper bound, and the pressure can be several powers of ten off, so any etching, onset or end of growth there is unsure. Growth counts as self-limited at 175 to 200 °C in RPBE, though it's unlimited at a lower temperature. Only thresholds tell the two apart, so it may still rise in step with the dose."}, {"member": "O3", "note": "None up to 923 K in RPBE. Perhaps lower in rev-vdW-DF2, r²SCAN+rVV10 and optB88-vdW. With shared crowding, 398 K. The cycles already deposit from 323 K in RPBE (solid C), and only the favouring of that solid keeps this from counting. How much of it would form wasn't calculated. At 100 °C rev-vdW-DF2 favours solid C after Pt(CH3)2(CO)2, by 1.50 eV an atom; and PtO2 after O3, by 0.88 eV an atom. The model keeps such atoms on top, for another dose to remove, so a real film may be less pure, or that solid. The precursor's carbon has no sink in the model's main runs, so any that stays shuts the face, and limits the growth by assumption. A lack of deposition by the precursor alone, or a window's upper end, is therefore no sign that it's stable. In the other limit, if its carbon can also become graphite with no barrier, which may be too easy, the precursor alone first goes on depositing at 125 °C in rev-vdW-DF2. Only bare C atoms and chains become graphite, so any other fragments can jam the face, and delay that by over 100 K. PtO2 leaves as fast as its vapour pressure in the model allows at 425 to 650 °C in rev-vdW-DF2; 625 to 650 °C in r²SCAN+rVV10; 450 to 650 °C in optB88-vdW; 75 to 300 °C in RPBE. That rate is an upper bound, and the pressure can be several powers of ten off, so any etching, onset or end of growth there is unsure. Up to 400 °C the film is etched as PtO2 in only some functionals (125 to 400 °C in RPBE), so that may be their error. At 125 °C that gas's vapour pressure is about 1e-23 Pa in rev-vdW-DF2, 1e-33 Pa in r²SCAN+rVV10, 1e-24 Pa in optB88-vdW and 1e-4 Pa in RPBE. Near or below the simulated amounts of O*, DFT's layers rebuild the face or react, so their saturation is unsure, and a real face may go on reacting.", "rev-vdW-DF2": 323.0, "r²SCAN+rVV10": 323.0, "optB88-vdW": 323.0}, {"member": "O3 and then H2", "note": "None up to 923 K in RPBE. Perhaps lower in rev-vdW-DF2, r²SCAN+rVV10 and optB88-vdW. The cycles already deposit from 323 K in RPBE (solid C), and only the favouring of that solid keeps this from counting. How much of it would form wasn't calculated. At 100 °C rev-vdW-DF2 favours solid C after Pt(CH3)2(CO)2, by 1.50 eV an atom; and PtO2 after O3, by 0.88 eV an atom. The model keeps such atoms on top, for another dose to remove, so a real film may be less pure, or that solid. The precursor's carbon has no sink in the model's main runs, so any that stays shuts the face, and limits the growth by assumption. A lack of deposition by the precursor alone, or a window's upper end, is therefore no sign that it's stable. In the other limit, if its carbon can also become graphite with no barrier, which may be too easy, the precursor alone first goes on depositing at 125 °C in rev-vdW-DF2. Only bare C atoms and chains become graphite, so any other fragments can jam the face, and delay that by over 100 K. PtO2 leaves as fast as its vapour pressure in the model allows at 425 to 650 °C in rev-vdW-DF2; 625 to 650 °C in r²SCAN+rVV10; 450 to 650 °C in optB88-vdW; 75 to 300 °C in RPBE. That rate is an upper bound, and the pressure can be several powers of ten off, so any etching, onset or end of growth there is unsure. Growth counts as self-limited at 175 °C in r²SCAN+rVV10, though it's unlimited at a lower temperature. Only thresholds tell the two apart, so it may still rise in step with the dose. Up to 400 °C the film is etched as PtO2 in only some functionals (125 to 400 °C in RPBE), so that may be their error. At 125 °C that gas's vapour pressure is about 1e-23 Pa in rev-vdW-DF2, 1e-33 Pa in r²SCAN+rVV10, 1e-24 Pa in optB88-vdW and 1e-4 Pa in RPBE. Near or below the simulated amounts of O*, DFT's layers rebuild the face or react, so their saturation is unsure, and a real face may go on reacting.", "rev-vdW-DF2": 323.0, "r²SCAN+rVV10": 323.0, "optB88-vdW": 323.0}, {"member": "chd", "note": "None up to 923 K in rev-vdW-DF2, r²SCAN+rVV10, optB88-vdW and RPBE. In optB88-vdW it may lie at a temperature above 673 K whose equations couldn't be integrated. The cycles already deposit from 323 K in rev-vdW-DF2 (solid C), 323 K in r²SCAN+rVV10 (solid C), 398 K in optB88-vdW (solid C) and 373 K in RPBE (solid C), and only the favouring of that solid keeps this from counting. How much of it would form wasn't calculated. The precursor's carbon has no sink in the model's main runs, so any that stays shuts the face, and limits the growth by assumption. A lack of deposition by the precursor alone, or a window's upper end, is therefore no sign that it's stable. In the other limit, if its carbon can also become graphite with no barrier, which may be too easy, the precursor alone first goes on depositing at 125 °C in rev-vdW-DF2. Only bare C atoms and chains become graphite, so any other fragments can jam the face, and delay that by over 100 K. Growth counts as self-limited at 125 °C in rev-vdW-DF2, though it's unlimited at a lower temperature. Only thresholds tell the two apart, so it may still rise in step with the dose. At 100 °C in rev-vdW-DF2 the cycles don't settle, but swing, and their mean is given. Such swings need the model's uniform layer, and may not be real."}], "agreement": {"margin": 25.0, "all methods": {"on_each_member's_sign": {"agree": 3, "disagree": 0}, "on_each_pair's_order": {"agree": 2, "disagree": 0, "too_close_to_tell": 1}}, "rev-vdW-DF2 against r²SCAN+rVV10": {"on_each_member's_sign": {"agree": 3, "disagree": 0}, "on_each_pair's_order": {"agree": 2, "disagree": 0, "too_close_to_tell": 1}, "mean_difference": 0.0, "mean_absolute_difference_as_percent_of_the_mean_size": 0.0, "mean_absolute_difference_in_changes_between_members_as_percent_of_their_mean_size": 0.0}, "optB88-vdW against r²SCAN+rVV10": {"on_each_member's_sign": {"agree": 2, "disagree": 0}, "on_each_pair's_order": {"agree": 0, "disagree": 0, "too_close_to_tell": 1}, "mean_difference": 0.0, "mean_absolute_difference_as_percent_of_the_mean_size": 0.0, "mean_absolute_difference_in_changes_between_members_as_percent_of_their_mean_size": null}}}, {"quantity": "the width of the film's window of self-limited growth up to 400 °C, in K (25 for each temperature in it)", "methods_and_checks": ["Our own mean-field simulations of thermal ALD on one face of the film, every 25 °C from 50 to 650 °C, with rate constants from plane-wave DFT: rev-vdW-DF2's structures and vibrations, and each functional's single points. Doses are 10 Pa of the precursor for 2 s and 100 Pa of each co-reactant for 10 s. optB88-vdW is close kin to rev-vdW-DF2, and RPBE has no dispersion, which can give a molecule a false barrier to landing. The model has only the film's own surface and buries free carbon only where a quantity says so, so it can miss the decomposition that ends a real window. It assumes that by-products never return, so that an uphill cycle can run, that a dose of Si or B limits itself, and that just one layer of a compound film can react in a cycle, and mixes freely. It also assumes that H and a co-reactant's own species don't crowd the precursor's, though in DFT's layers they do. Many windows rest on that, so a note gives rev-vdW-DF2's value with shared crowding where it differs. Each cycle has its own list of steps, whose choice can change a carbon-bearing precursor's growth hundreds of times, and decide whether there is any. A full layer can jam, since a step's products need their whole size in it, which can give a false lack of growth. Growth can be very sensitive to those sizes: making one residue 7% smaller cut one cycle's a hundredfold, and giving fragments that differ only in H their own sizes, in place of one, moved some onsets by over 200 K, in several functionals alike. Growth counts as the film's where it's near its composition, the precursor doesn't go on depositing with its residues, and no one foreign solid stays favoured, with over one atom a nm² of its foreign elements on the face, through all the doses (in unlimited growth, the precursor's) of the last cycle, or of most of the last ones where they swing. One usually is after some dose, so a real film may be impure. Growth doesn't count as self-limited where a longer dose of the precursor, or of a co-reactant with Al or Zn, was found to raise the deposit steeply, to several layers. All four functionals put every checked deposition from a halide, a carbonyl or RuO4 too far uphill, by about half of its enthalpy's mean size, so a lack of growth, or etching, may be false even where they agree. This model missed our pass mark against published processes (70% of each outcome right, and temperatures within 50 K, better than guessing their median and 75% in order). So did an earlier version, whose cases guided its changes. It ran at its own doses, on flat faces, and is fitted to no case, but wasn't built blind to any. Growth counted, self-limited or not, at any temperature that the paper tried, unless one foreign solid stayed favoured. The figures are rev-vdW-DF2's. Its new cases are too few for a pass. Of 6 processes that grew the metal, it grew it in 3, but all of those are just old cases with one more dose. In 6 that grew an oxide or a nitride, it grew no metal, but nothing else either. For 7 precursors, its temperatures of decomposition were a mean 219 K from the published ones (42% of the absolute temperature; +162 K with its sign), or 120 K (23%; +40 K) if their carbon can become graphite, against 85 K for guessing their median. Many of the published ones are only upper bounds, and one is disputed. On the old cases, which are no test of the changes, it grew the metal in 19 of the 24 that did (RPBE in 4, and rev-vdW-DF2 in 2 if every adsorbate crowds every other), and wrongly in 3 of the 11 that didn't. It was off by 78 K (16%; +58 K) in 18 lowest reported temperatures of growth, against 47 K for guessing, and by 267 K (50%; +255 K) in 8 of decomposition, or 126 K (24%; +37 K) with graphite, against 86 K. Temperatures outside 50 to 650 °C count as those ends, and without graphite 9 of the 15 precursors didn't decompose below 650 °C. Most of the processes that grew the metal burn the ligands of Ru, Rh or Ir, and none confirms the model's growth from a chloride, or of a silicide or an aluminide. The model also missed our pass mark on published processes for Co, Cu, Ni, Pt, W and four nitrides, with no silicide or aluminide among them. They were listed beforehand, but the model was then changed after runs on closely related cycles, and a few weren't calculated. In rev-vdW-DF2 it grew the metal in 13 of 15 that did (7 if every adsorbate crowds every other, and 4 in RPBE), though two of those were only a Cu precursor's own decomposition. The count stayed at 13 until more of nitrogen's steps were added, which made it 14, but that came after these results had been seen, so the gain is no test. It grew the metal in just 2 of 12 more that had been set aside as poorer tests. It grew a conducting nitride in 2 of 10 that did, and only from 450 °C. Of 28 that gave an oxide, another nitride or nothing, it wrongly grew the conductor in 11 (4 with that crowding), and nothing in 14. With O₂ or O₃ as the only co-reactant, all 12 processes of Co, Cu, Ni and W really gave oxides, but it gave the metal in 7. It was off by a mean 122 K (23% of the absolute temperature; +89 K with its sign) in 11 lowest reported temperatures of growth, most of all on the nitrides, against 79 K for guessing their median. In 11 temperatures of decomposition, many only bounds and none on Cu or Ni, it was off by 264 K (51%; +264 K), or 135 K (26%; +84 K) with graphite, against 66 K. Those figures count as 650 °C the 2 that didn't grow below that, and the 7 that didn't decompose (1 with graphite)."], "members": [{"member": "(CH3)2NNH2", "note": "The precursor's carbon has no sink in the model's main runs, so any that stays shuts the face, and limits the growth by assumption. A lack of deposition by the precursor alone, or a window's upper end, is therefore no sign that it's stable. In the other limit, if its carbon can also become graphite with no barrier, which may be too easy, the precursor alone first goes on depositing at 125 °C in rev-vdW-DF2. Only bare C atoms and chains become graphite, so any other fragments can jam the face, and delay that by over 100 K. ", "rev-vdW-DF2": 0.0, "r²SCAN+rVV10": 0.0, "optB88-vdW": 0.0, "RPBE": 0.0}, {"member": "(CH3)3CNH2", "note": "The precursor's carbon has no sink in the model's main runs, so any that stays shuts the face, and limits the growth by assumption. A lack of deposition by the precursor alone, or a window's upper end, is therefore no sign that it's stable. In the other limit, if its carbon can also become graphite with no barrier, which may be too easy, the precursor alone first goes on depositing at 125 °C in rev-vdW-DF2. Only bare C atoms and chains become graphite, so any other fragments can jam the face, and delay that by over 100 K.", "rev-vdW-DF2": 0.0, "r²SCAN+rVV10": 0.0, "optB88-vdW": 0.0, "RPBE": 0.0}, {"member": "CH3CH(CH3)OH", "note": "The precursor's carbon has no sink in the model's main runs, so any that stays shuts the face, and limits the growth by assumption. A lack of deposition by the precursor alone, or a window's upper end, is therefore no sign that it's stable. In the other limit, if its carbon can also become graphite with no barrier, which may be too easy, the precursor alone first goes on depositing at 125 °C in rev-vdW-DF2. Only bare C atoms and chains become graphite, so any other fragments can jam the face, and delay that by over 100 K.", "rev-vdW-DF2": 0.0, "r²SCAN+rVV10": 0.0, "optB88-vdW": 0.0, "RPBE": 0.0}, {"member": "CH3CH2I and then H2", "note": "The precursor's carbon has no sink in the model's main runs, so any that stays shuts the face, and limits the growth by assumption. A lack of deposition by the precursor alone, or a window's upper end, is therefore no sign that it's stable. In the other limit, if its carbon can also become graphite with no barrier, which may be too easy, the precursor alone first goes on depositing at 125 °C in rev-vdW-DF2. Only bare C atoms and chains become graphite, so any other fragments can jam the face, and delay that by over 100 K. Growth counts as self-limited at 125 °C in optB88-vdW, but may not be saturated, since at up to 100 K less the deposit rises steeply with a longer dose.", "rev-vdW-DF2": 0.0, "r²SCAN+rVV10": 25.0, "optB88-vdW": 0.0, "RPBE": 0.0}, {"member": "CH3CH2OH", "note": "The precursor's carbon has no sink in the model's main runs, so any that stays shuts the face, and limits the growth by assumption. A lack of deposition by the precursor alone, or a window's upper end, is therefore no sign that it's stable. In the other limit, if its carbon can also become graphite with no barrier, which may be too easy, the precursor alone first goes on depositing at 125 °C in rev-vdW-DF2. Only bare C atoms and chains become graphite, so any other fragments can jam the face, and delay that by over 100 K.", "rev-vdW-DF2": 0.0, "r²SCAN+rVV10": 0.0, "optB88-vdW": 0.0, "RPBE": 0.0}, {"member": "CH3OH", "note": "The precursor's carbon has no sink in the model's main runs, so any that stays shuts the face, and limits the growth by assumption. A lack of deposition by the precursor alone, or a window's upper end, is therefore no sign that it's stable. In the other limit, if its carbon can also become graphite with no barrier, which may be too easy, the precursor alone first goes on depositing at 125 °C in rev-vdW-DF2. Only bare C atoms and chains become graphite, so any other fragments can jam the face, and delay that by over 100 K.", "rev-vdW-DF2": 0.0, "r²SCAN+rVV10": 0.0, "optB88-vdW": 0.0, "RPBE": 0.0}, {"member": "H2", "note": "The precursor's carbon has no sink in the model's main runs, so any that stays shuts the face, and limits the growth by assumption. A lack of deposition by the precursor alone, or a window's upper end, is therefore no sign that it's stable. In the other limit, if its carbon can also become graphite with no barrier, which may be too easy, the precursor alone first goes on depositing at 125 °C in rev-vdW-DF2. Only bare C atoms and chains become graphite, so any other fragments can jam the face, and delay that by over 100 K. Growth counts as self-limited at 125 °C in optB88-vdW, but may not be saturated, since at up to 100 K less the deposit rises steeply with a longer dose.", "rev-vdW-DF2": 0.0, "r²SCAN+rVV10": 25.0, "optB88-vdW": 0.0, "RPBE": 0.0}, {"member": "H2O", "note": "The precursor's carbon has no sink in the model's main runs, so any that stays shuts the face, and limits the growth by assumption. A lack of deposition by the precursor alone, or a window's upper end, is therefore no sign that it's stable. In the other limit, if its carbon can also become graphite with no barrier, which may be too easy, the precursor alone first goes on depositing at 125 °C in rev-vdW-DF2. Only bare C atoms and chains become graphite, so any other fragments can jam the face, and delay that by over 100 K.", "rev-vdW-DF2": 0.0, "r²SCAN+rVV10": 0.0, "optB88-vdW": 0.0, "RPBE": 0.0}, {"member": "H2O2", "note": "With shared crowding, 0 K. At 150 °C rev-vdW-DF2 favours solid C after Pt(CH3)2(CO)2, by 1.47 eV an atom; and PtO2 after H2O2, by 0.44 eV an atom. The model keeps such atoms on top, for another dose to remove, so a real film may be less pure, or that solid. The precursor's carbon has no sink in the model's main runs, so any that stays shuts the face, and limits the growth by assumption. A lack of deposition by the precursor alone, or a window's upper end, is therefore no sign that it's stable. In the other limit, if its carbon can also become graphite with no barrier, which may be too easy, the precursor alone first goes on depositing at 125 °C in rev-vdW-DF2. Only bare C atoms and chains become graphite, so any other fragments can jam the face, and delay that by over 100 K. PtO2 leaves as fast as its vapour pressure in the model allows at 425 to 525 °C in rev-vdW-DF2; 625 to 650 °C in r²SCAN+rVV10; 450 to 600 °C in optB88-vdW. That rate is an upper bound, and the pressure can be several powers of ten off, so any etching, onset or end of growth there is unsure. Growth counts as self-limited at 175 to 200 °C in RPBE, though it's unlimited at a lower temperature. Only thresholds tell the two apart, so it may still rise in step with the dose.", "rev-vdW-DF2": 25.0, "r²SCAN+rVV10": 25.0, "optB88-vdW": 0.0, "RPBE": 0.0}, {"member": "HCHO", "note": "The precursor's carbon has no sink in the model's main runs, so any that stays shuts the face, and limits the growth by assumption. A lack of deposition by the precursor alone, or a window's upper end, is therefore no sign that it's stable. In the other limit, if its carbon can also become graphite with no barrier, which may be too easy, the precursor alone first goes on depositing at 125 °C in rev-vdW-DF2. Only bare C atoms and chains become graphite, so any other fragments can jam the face, and delay that by over 100 K.", "rev-vdW-DF2": 0.0, "r²SCAN+rVV10": 0.0, "optB88-vdW": 0.0, "RPBE": 0.0}, {"member": "HCOOH", "note": "The precursor's carbon has no sink in the model's main runs, so any that stays shuts the face, and limits the growth by assumption. A lack of deposition by the precursor alone, or a window's upper end, is therefore no sign that it's stable. In the other limit, if its carbon can also become graphite with no barrier, which may be too easy, the precursor alone first goes on depositing at 125 °C in rev-vdW-DF2. Only bare C atoms and chains become graphite, so any other fragments can jam the face, and delay that by over 100 K.", "rev-vdW-DF2": 0.0, "r²SCAN+rVV10": 0.0, "optB88-vdW": 0.0, "RPBE": 0.0}, {"member": "HI and then H2", "note": "With shared crowding, 50 K. The precursor's carbon has no sink in the model's main runs, so any that stays shuts the face, and limits the growth by assumption. A lack of deposition by the precursor alone, or a window's upper end, is therefore no sign that it's stable. In the other limit, if its carbon can also become graphite with no barrier, which may be too easy, the precursor alone first goes on depositing at 125 °C in rev-vdW-DF2. Only bare C atoms and chains become graphite, so any other fragments can jam the face, and delay that by over 100 K. Growth counts as self-limited at 125 °C in optB88-vdW, but may not be saturated, since at up to 100 K less the deposit rises steeply with a longer dose.", "rev-vdW-DF2": 0.0, "r²SCAN+rVV10": 25.0, "optB88-vdW": 0.0, "RPBE": 0.0}, {"member": "N2H4", "note": "The precursor's carbon has no sink in the model's main runs, so any that stays shuts the face, and limits the growth by assumption. A lack of deposition by the precursor alone, or a window's upper end, is therefore no sign that it's stable. In the other limit, if its carbon can also become graphite with no barrier, which may be too easy, the precursor alone first goes on depositing at 125 °C in rev-vdW-DF2. Only bare C atoms and chains become graphite, so any other fragments can jam the face, and delay that by over 100 K.", "rev-vdW-DF2": 0.0, "r²SCAN+rVV10": 0.0, "optB88-vdW": 0.0, "RPBE": 0.0}, {"member": "N2O", "note": "The precursor's carbon has no sink in the model's main runs, so any that stays shuts the face, and limits the growth by assumption. A lack of deposition by the precursor alone, or a window's upper end, is therefore no sign that it's stable. In the other limit, if its carbon can also become graphite with no barrier, which may be too easy, the precursor alone first goes on depositing at 125 °C in rev-vdW-DF2. Only bare C atoms and chains become graphite, so any other fragments can jam the face, and delay that by over 100 K.", "rev-vdW-DF2": 0.0, "r²SCAN+rVV10": 0.0, "optB88-vdW": 0.0, "RPBE": 0.0}, {"member": "NH3", "note": "The precursor's carbon has no sink in the model's main runs, so any that stays shuts the face, and limits the growth by assumption. A lack of deposition by the precursor alone, or a window's upper end, is therefore no sign that it's stable. In the other limit, if its carbon can also become graphite with no barrier, which may be too easy, the precursor alone first goes on depositing at 125 °C in rev-vdW-DF2. Only bare C atoms and chains become graphite, so any other fragments can jam the face, and delay that by over 100 K.", "rev-vdW-DF2": 0.0, "r²SCAN+rVV10": 0.0, "optB88-vdW": 0.0, "RPBE": 0.0}, {"member": "NH3 and then H2", "note": "The precursor's carbon has no sink in the model's main runs, so any that stays shuts the face, and limits the growth by assumption. A lack of deposition by the precursor alone, or a window's upper end, is therefore no sign that it's stable. In the other limit, if its carbon can also become graphite with no barrier, which may be too easy, the precursor alone first goes on depositing at 125 °C in rev-vdW-DF2. Only bare C atoms and chains become graphite, so any other fragments can jam the face, and delay that by over 100 K. Growth counts as self-limited at 125 °C in optB88-vdW, but may not be saturated, since at up to 100 K less the deposit rises steeply with a longer dose.", "rev-vdW-DF2": 0.0, "r²SCAN+rVV10": 25.0, "optB88-vdW": 0.0, "RPBE": 0.0}, {"member": "O2", "note": "The precursor's carbon has no sink in the model's main runs, so any that stays shuts the face, and limits the growth by assumption. A lack of deposition by the precursor alone, or a window's upper end, is therefore no sign that it's stable. In the other limit, if its carbon can also become graphite with no barrier, which may be too easy, the precursor alone first goes on depositing at 125 °C in rev-vdW-DF2. Only bare C atoms and chains become graphite, so any other fragments can jam the face, and delay that by over 100 K. PtO2 leaves as fast as its vapour pressure in the model allows at 450 to 500 °C in optB88-vdW. That rate is an upper bound, and the pressure can be several powers of ten off, so any etching, onset or end of growth there is unsure. Growth counts as self-limited at 175 to 200 °C in RPBE, though it's unlimited at a lower temperature. Only thresholds tell the two apart, so it may still rise in step with the dose.", "rev-vdW-DF2": 0.0, "r²SCAN+rVV10": 0.0, "optB88-vdW": 0.0, "RPBE": 0.0}, {"member": "O2 and then CH3OH", "note": "The precursor's carbon has no sink in the model's main runs, so any that stays shuts the face, and limits the growth by assumption. A lack of deposition by the precursor alone, or a window's upper end, is therefore no sign that it's stable. In the other limit, if its carbon can also become graphite with no barrier, which may be too easy, the precursor alone first goes on depositing at 125 °C in rev-vdW-DF2. Only bare C atoms and chains become graphite, so any other fragments can jam the face, and delay that by over 100 K. PtO2 leaves as fast as its vapour pressure in the model allows at 450 to 500 °C in optB88-vdW. That rate is an upper bound, and the pressure can be several powers of ten off, so any etching, onset or end of growth there is unsure. Growth counts as self-limited at 175 to 200 °C in RPBE, though it's unlimited at a lower temperature. Only thresholds tell the two apart, so it may still rise in step with the dose.", "rev-vdW-DF2": 0.0, "r²SCAN+rVV10": 0.0, "optB88-vdW": 0.0, "RPBE": 0.0}, {"member": "O2 and then H2", "note": "The precursor's carbon has no sink in the model's main runs, so any that stays shuts the face, and limits the growth by assumption. A lack of deposition by the precursor alone, or a window's upper end, is therefore no sign that it's stable. In the other limit, if its carbon can also become graphite with no barrier, which may be too easy, the precursor alone first goes on depositing at 125 °C in rev-vdW-DF2. Only bare C atoms and chains become graphite, so any other fragments can jam the face, and delay that by over 100 K. PtO2 leaves as fast as its vapour pressure in the model allows at 450 to 500 °C in optB88-vdW. That rate is an upper bound, and the pressure can be several powers of ten off, so any etching, onset or end of growth there is unsure. Growth counts as self-limited at 125 °C in optB88-vdW, but may not be saturated, since at up to 100 K less the deposit rises steeply with a longer dose.", "rev-vdW-DF2": 0.0, "r²SCAN+rVV10": 50.0, "optB88-vdW": 0.0, "RPBE": 0.0}, {"member": "O2 and then NH3", "note": "The precursor's carbon has no sink in the model's main runs, so any that stays shuts the face, and limits the growth by assumption. A lack of deposition by the precursor alone, or a window's upper end, is therefore no sign that it's stable. In the other limit, if its carbon can also become graphite with no barrier, which may be too easy, the precursor alone first goes on depositing at 125 °C in rev-vdW-DF2. Only bare C atoms and chains become graphite, so any other fragments can jam the face, and delay that by over 100 K. PtO2 leaves as fast as its vapour pressure in the model allows at 450 to 500 °C in optB88-vdW. That rate is an upper bound, and the pressure can be several powers of ten off, so any etching, onset or end of growth there is unsure. Growth counts as self-limited at 175 to 200 °C in RPBE, though it's unlimited at a lower temperature. Only thresholds tell the two apart, so it may still rise in step with the dose.", "rev-vdW-DF2": 0.0, "r²SCAN+rVV10": 0.0, "optB88-vdW": 0.0, "RPBE": 0.0}, {"member": "O3", "note": "With shared crowding, 50 K. At 100 °C rev-vdW-DF2 favours solid C after Pt(CH3)2(CO)2, by 1.50 eV an atom; and PtO2 after O3, by 0.88 eV an atom. The model keeps such atoms on top, for another dose to remove, so a real film may be less pure, or that solid. The precursor's carbon has no sink in the model's main runs, so any that stays shuts the face, and limits the growth by assumption. A lack of deposition by the precursor alone, or a window's upper end, is therefore no sign that it's stable. In the other limit, if its carbon can also become graphite with no barrier, which may be too easy, the precursor alone first goes on depositing at 125 °C in rev-vdW-DF2. Only bare C atoms and chains become graphite, so any other fragments can jam the face, and delay that by over 100 K. PtO2 leaves as fast as its vapour pressure in the model allows at 425 to 650 °C in rev-vdW-DF2; 625 to 650 °C in r²SCAN+rVV10; 450 to 650 °C in optB88-vdW; 75 to 300 °C in RPBE. That rate is an upper bound, and the pressure can be several powers of ten off, so any etching, onset or end of growth there is unsure. Up to 400 °C the film is etched as PtO2 in only some functionals (125 to 400 °C in RPBE), so that may be their error. At 125 °C that gas's vapour pressure is about 1e-23 Pa in rev-vdW-DF2, 1e-33 Pa in r²SCAN+rVV10, 1e-24 Pa in optB88-vdW and 1e-4 Pa in RPBE. Near or below the simulated amounts of O*, DFT's layers rebuild the face or react, so their saturation is unsure, and a real face may go on reacting.", "rev-vdW-DF2": 125.0, "r²SCAN+rVV10": 75.0, "optB88-vdW": 75.0, "RPBE": 0.0}, {"member": "O3 and then H2", "note": "At 100 °C rev-vdW-DF2 favours solid C after Pt(CH3)2(CO)2, by 1.50 eV an atom; and PtO2 after O3, by 0.88 eV an atom. The model keeps such atoms on top, for another dose to remove, so a real film may be less pure, or that solid. The precursor's carbon has no sink in the model's main runs, so any that stays shuts the face, and limits the growth by assumption. A lack of deposition by the precursor alone, or a window's upper end, is therefore no sign that it's stable. In the other limit, if its carbon can also become graphite with no barrier, which may be too easy, the precursor alone first goes on depositing at 125 °C in rev-vdW-DF2. Only bare C atoms and chains become graphite, so any other fragments can jam the face, and delay that by over 100 K. PtO2 leaves as fast as its vapour pressure in the model allows at 425 to 650 °C in rev-vdW-DF2; 625 to 650 °C in r²SCAN+rVV10; 450 to 650 °C in optB88-vdW; 75 to 300 °C in RPBE. That rate is an upper bound, and the pressure can be several powers of ten off, so any etching, onset or end of growth there is unsure. Growth counts as self-limited at 175 °C in r²SCAN+rVV10, though it's unlimited at a lower temperature. Only thresholds tell the two apart, so it may still rise in step with the dose. Up to 400 °C the film is etched as PtO2 in only some functionals (125 to 400 °C in RPBE), so that may be their error. At 125 °C that gas's vapour pressure is about 1e-23 Pa in rev-vdW-DF2, 1e-33 Pa in r²SCAN+rVV10, 1e-24 Pa in optB88-vdW and 1e-4 Pa in RPBE. Near or below the simulated amounts of O*, DFT's layers rebuild the face or react, so their saturation is unsure, and a real face may go on reacting.", "rev-vdW-DF2": 125.0, "r²SCAN+rVV10": 100.0, "optB88-vdW": 75.0, "RPBE": 0.0}, {"member": "chd", "note": "The precursor's carbon has no sink in the model's main runs, so any that stays shuts the face, and limits the growth by assumption. A lack of deposition by the precursor alone, or a window's upper end, is therefore no sign that it's stable. In the other limit, if its carbon can also become graphite with no barrier, which may be too easy, the precursor alone first goes on depositing at 125 °C in rev-vdW-DF2. Only bare C atoms and chains become graphite, so any other fragments can jam the face, and delay that by over 100 K. Growth counts as self-limited at 125 °C in rev-vdW-DF2, though it's unlimited at a lower temperature. Only thresholds tell the two apart, so it may still rise in step with the dose. At 100 °C in rev-vdW-DF2 the cycles don't settle, but swing, and their mean is given. Such swings need the model's uniform layer, and may not be real.", "rev-vdW-DF2": 0.0, "r²SCAN+rVV10": 0.0, "optB88-vdW": 0.0, "RPBE": 0.0}], "agreement": {"margin": 25.0, "all methods but RPBE": {"on_each_member's_sign": {"agree": 2, "disagree": 0, "too_close_to_tell": 21}, "on_each_pair's_order": {"agree": 41, "disagree": 0, "too_close_to_tell": 212}}, "all methods": {"on_each_member's_sign": {"agree": 0, "disagree": 0, "too_close_to_tell": 23}, "on_each_pair's_order": {"agree": 0, "disagree": 0, "too_close_to_tell": 253}}, "r²SCAN+rVV10 against rev-vdW-DF2": {"on_each_member's_sign": {"agree": 2, "disagree": 0, "too_close_to_tell": 21}, "on_each_pair's_order": {"agree": 41, "disagree": 0, "too_close_to_tell": 212}, "mean_difference": 3.26, "mean_absolute_difference_as_percent_of_the_mean_size": null, "mean_absolute_difference_in_changes_between_members_as_percent_of_their_mean_size": null}, "optB88-vdW against rev-vdW-DF2": {"on_each_member's_sign": {"agree": 2, "disagree": 0, "too_close_to_tell": 21}, "on_each_pair's_order": {"agree": 42, "disagree": 0, "too_close_to_tell": 211}, "mean_difference": -5.43, "mean_absolute_difference_as_percent_of_the_mean_size": null, "mean_absolute_difference_in_changes_between_members_as_percent_of_their_mean_size": null}, "RPBE against rev-vdW-DF2": {"on_each_member's_sign": {"agree": 0, "disagree": 0, "too_close_to_tell": 23}, "on_each_pair's_order": {"agree": 0, "disagree": 0, "too_close_to_tell": 253}, "mean_difference": -12.0, "mean_absolute_difference_as_percent_of_the_mean_size": null, "mean_absolute_difference_in_changes_between_members_as_percent_of_their_mean_size": null}}}]}